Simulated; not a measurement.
{"title": "The binding of C–H pairs in NiSi", "host": {"structure": "MnP type", "space_group": "Pnma (62)", "sites_in_the_supercell": 96, "its_shortest_side_Å": 11.1}, "method": "Plane-wave PAW DFT in VASP 6.6.1, at 0 K and with no zero-point energy, in one periodic supercell of the ideal crystal. The learned potential PET-MAD proposed starts, and r²SCAN relaxed them. PBEsol and RPBE are single points on those structures, scaled to each one's own volume, and might themselves prefer others. All three share r²SCAN's corrections for a denser k-mesh and for elastic images. Relaxations were at a fixed lattice, at 420 eV on a 3×3×3 Γ-centred mesh. The pairs' began shaken, and any symmetry that they nearly ended with was then made exact. The guests' values are from final single points at 500 eV, on a 4×4×4 shifted mesh, with Gaussian smearing of 0.2 eV extrapolated to none. The denser mesh is 6×6×6 shifted, with r²SCAN's density held, so VASP warns of its stress and forces, which aren't used. The ratios of the host's axes are r²SCAN's in our DFT code, another code. The potential relaxed 47 placings of the pair, and r²SCAN 5 of those: the nearest few, and the potential's lowest. So a lower form, or a bound one further apart, can have been missed. Sites are compared without the correction for images, in the limit where the host is rich in Si, and another composition can favour another site. No run with a guest had spin.", "definitions": "A binding energy is the total energy of the two lone guests' cells, less that of the pair's cell and the perfect one, so it's positive where they attract. It's corrected for each cell's elastic energy with its periodic images, by point dipoles in an anisotropic continuum, from r²SCAN's stresses and stiffness in all three methods. Each guest is on the site that r²SCAN found lowest for it alone, of those listed as tried, and may shift in a pair. Only the lowest place of each sort is given, and another, such as a second kind of void, can lie within 0.03 eV. The host lacks only the atoms that the guests replace. No further vacancy, antisite or third guest takes part, and nothing precipitates, though any of those may lie far lower. Spins are collinear, with no spin–orbit coupling. A relaxation volume is that by which the free crystal would swell, and a moment is that in the atom's own sphere. A guest's neighbours are the host's atoms up to 0.35 Å beyond its nearest. A lone guest's offset of under 0.1 Å from its site may only be left from a shaken start.", "lab_check": "Pairs in compounds haven't been checked against measurements.", "known_errors": "The cell's size is probably the largest error. Going from 108 to 256 atoms moved r²SCAN's binding energy of the closest pair by 0.004 eV (2%) for Al–Al in Cu and 0.005 (10%) for Cu–Cu in Al, but by 0.08 (48%) for Ti–O in Al, whose greatest fell by 0.06 (60%). So one of under about 0.1 eV may be the cell's, even where the methods agree. Relaxing at the coarser settings can leave 0.02 eV, which is 20% of a weak binding of 0.1 eV. In five cases, denser meshes moved r²SCAN's by up to 0.024 eV (at most 14% of a case's largest), and the other two methods', with the shared correction, by up to 0.04 (at most 42%). In two, a higher cutoff with harder datasets moved them by up to 0.008 eV (5%). Those tests moved a lone guest's relaxation volume by up to 1.3 Å³ (20%). A harder search with the same potential, from another seed, found no lower pair in 6 of 6 cases. All these tests were in Al or Cu, but for one of the self-consistent mesh in Mo. Halving the smearing moves a binding energy by 0.005 eV on average (5% of a weak one), and by up to 0.025. No second code has repeated these values.", "host's_volume_per_atom_Å³": {"r²SCAN": 11.9, "PBEsol": 11.84, "RPBE": 12.47}, "lone_guests_in_r²SCAN": {"C": {"site": "off-centre in a vacancy of Ni", "other_sites_tried_eV_above_it": {"in place of Si": 0.79, "between the sites": 0.66}, "neighbours_Å": "3 Si at 1.89, 1 Ni at 2.00, 1 Si at 2.09", "off_its_site_Å": 0.91, "Bader_charge": -2.54, "relaxation_volume_Å³": 1.5, "principal_elastic_dipoles_eV": [-6.4, -0.8, 10.6]}, "H": {"site": "between the sites", "other_sites_tried_eV_above_it": {"off-centre in a vacancy of Ni": 0.86, "off-centre in a vacancy of Si": 0.28}, "neighbours_Å": "1 Ni at 1.67, 2 Ni at 1.74, 1 Si at 1.91, 1 Si at 1.99", "Bader_charge": -0.27, "relaxation_volume_Å³": 3.1, "principal_elastic_dipoles_eV": [2.1, 4.0, 4.8]}}, "pairs": [{"distance_Å": 1.08, "binding_energy_eV": {"r²SCAN": 0.934, "PBEsol": 0.869, "RPBE": 0.988}, "of_which_the_corrections_eV": {"for_images": -0.025, "to_the_densest_mesh": -0.007}, "r²SCAN": {"shared_neighbours": 3, "change_in_relaxation_volume_Å³": 0.3, "host's_largest_move_Å": 0.13, "C": {"neighbours_Å": "2 Si at 1.88, 1 Si at 1.99, 1 Ni at 2.04", "off_its_site_Å": 0.97, "Bader_charge": -2.0}, "H": {"neighbours_Å": "1 Si at 2.23, 2 Si at 2.43, 2 Si at 2.49, 1 Si at 2.54", "Bader_charge": 0.05}}}, {"distance_Å": 2.28, "binding_energy_eV": {"r²SCAN": 0.318, "PBEsol": 0.253, "RPBE": 0.274}, "of_which_the_corrections_eV": {"for_images": 0.001, "to_the_densest_mesh": -0.002}, "r²SCAN": {"shared_neighbours": 0, "change_in_relaxation_volume_Å³": -0.3, "host's_largest_move_Å": 0.55, "C": {"neighbours_Å": "2 Si at 1.90, 1 Si at 1.91, 1 Ni at 2.00, 1 Si at 2.09", "off_its_site_Å": 0.92, "Bader_charge": -2.52}, "H": {"neighbours_Å": "1 Ni at 1.60, 1 Ni at 1.65, 1 Si at 1.72", "Bader_charge": -0.43}}}, {"distance_Å": 2.57, "binding_energy_eV": {"r²SCAN": 0.083, "PBEsol": 0.034, "RPBE": 0.056}, "of_which_the_corrections_eV": {"for_images": 0.009, "to_the_densest_mesh": -0.002}, "r²SCAN": {"shared_neighbours": 1, "change_in_relaxation_volume_Å³": -0.6, "host's_largest_move_Å": 0.34, "C": {"neighbours_Å": "2 Si at 1.89, 1 Si at 1.91, 1 Ni at 1.99, 1 Si at 2.13", "off_its_site_Å": 0.95, "Bader_charge": -2.49}, "H": {"neighbours_Å": "2 Ni at 1.75, 1 Si at 1.76, 1 Si at 1.80", "Bader_charge": -0.42}}}, {"distance_Å": 2.71, "binding_energy_eV": {"r²SCAN": 0.087, "PBEsol": 0.046, "RPBE": 0.063}, "of_which_the_corrections_eV": {"for_images": -0.003, "to_the_densest_mesh": -0.003}, "r²SCAN": {"shared_neighbours": 1, "change_in_relaxation_volume_Å³": 0.3, "host's_largest_move_Å": 0.63, "C": {"neighbours_Å": "3 Si at 1.89, 1 Ni at 2.01, 1 Si at 2.12", "off_its_site_Å": 0.93, "Bader_charge": -2.53}, "H": {"neighbours_Å": "1 Ni at 1.67, 2 Ni at 1.75, 1 Si at 1.86, 1 Si at 1.95", "Bader_charge": -0.31}}}, {"distance_Å": 3.95, "binding_energy_eV": {"r²SCAN": 0.133, "PBEsol": 0.11, "RPBE": 0.113}, "of_which_the_corrections_eV": {"for_images": -0.007, "to_the_densest_mesh": 0.0}, "r²SCAN": {"shared_neighbours": 0, "change_in_relaxation_volume_Å³": 0.1, "host's_largest_move_Å": 0.58, "C": {"neighbours_Å": "1 Si at 1.88, 2 Si at 1.91, 1 Ni at 1.97, 1 Si at 1.99", "off_its_site_Å": 0.94, "Bader_charge": -2.6}, "H": {"neighbours_Å": "1 Ni at 1.69, 2 Ni at 1.74, 1 Si at 1.94", "Bader_charge": -0.22}}}], "greatest_binding_energy_of_these_eV": {"r²SCAN": 0.934, "PBEsol": 0.869, "RPBE": 0.988}, "the_methods'_agreement": {"the_closest_form": "attracts in r²SCAN, PBEsol and RPBE", "each_method's_lowest_form": "attracts in r²SCAN, PBEsol and RPBE", "methods_that_prefer_another_form_than_r²SCAN's_by_over_0.02_eV": "none"}, "pairing_constant": {"about": "The number of pairs over the product of the lone guests' numbers, all three counted per host atom, in a dilute solution at equilibrium. It's summed over the listed forms that bind, each by its number of orientations, and has no vibrational or magnetic entropy, so it's good only to an order of magnitude at best. It's less sure where a lone guest rattles on its site, as F does in Cu, whose 24 orientations could as well count as one. The guests may not move fast enough to reach it.", "log10_at_100_°C": {"r²SCAN": 12.9, "PBEsol": 12.0, "RPBE": 13.6}, "log10_at_400_°C": {"r²SCAN": 7.3, "PBEsol": 6.8, "RPBE": 7.7}}, "atoms_near_r²SCAN's_lowest_pair_Å": "C 0.00 0.00 0.00; H 0.51 0.00 -0.95; Si -0.45 1.75 0.54; Si -0.45 -1.75 0.54; Si 1.39 0.00 1.43; Ni -2.03 0.00 -0.16; Si -1.14 0.00 -2.46; Si 2.16 1.71 -1.42; Si 2.16 -1.71 -1.42; Ni 0.45 1.72 -2.96; Ni 0.45 -1.72 -2.96; Ni 3.10 0.00 -0.14; Ni 0.44 1.70 2.71; Ni 0.44 -1.70 2.71; Ni 0.53 -3.30 -0.81; Ni 0.53 3.30 -0.81; Si 1.39 0.00 -4.15; Ni -2.13 1.69 2.01; Ni -2.13 -1.69 2.01", "doubts": ["Some of these results are doubtful; see the notes after them."], "notes_on_the_results": {"doubts": ["Alone, C is in effect an interstitial bound to a vacancy, so part of a binding may be to the vacancy.", "r²SCAN's binding energy is still +0.13 eV in the farthest form, so further shells, and the guests' periodic images, may matter too."]}, "run_times": ["a reference's energy against its size, by r²SCAN in VASP, 3 runs (4 to 8 atoms): 200 to 847 s each on 32 vCPUs (AMD EPYC).", "a reference's energy against its size, by PBEsol in VASP (8 atoms): 581 s on 32 vCPUs (AMD EPYC).", "a reference's energy against its size, by RPBE in VASP (8 atoms): 678 s on 32 vCPUs (AMD EPYC).", "a relaxation by r²SCAN at the quick settings, in VASP, 26 runs (96 to 97 atoms): 3,004 to 14,812 s each on 32 vCPUs (AMD EPYC, Intel Xeon).", "the strained host, for its stiffness, by r²SCAN in VASP, 6 runs (8 atoms): 1,081 to 1,292 s each on 32 vCPUs (AMD EPYC).", "tests of the perfect cell for a distortion and a moment, by r²SCAN in VASP (96 atoms): 10,578 s on 32 vCPUs (AMD EPYC).", "a single point by r²SCAN at the final settings, and on a denser mesh with its density held, in VASP, 12 runs (96 to 97 atoms): 3,361 to 16,811 s each on 32 vCPUs (AMD EPYC, Intel Xeon).", "a search with the learned potential PET-MAD, 13 runs: 27 to 201 s each on 8 vCPUs (AMD EPYC, Intel Xeon).", "a single point by PBEsol at the final settings, in VASP, 8 runs (96 to 97 atoms): 637 to 2,618 s each on 32 vCPUs (AMD EPYC, Intel Xeon).", "a single point by RPBE at the final settings, in VASP, 8 runs (96 to 97 atoms): 925 to 3,138 s each on 32 vCPUs (AMD EPYC, Intel Xeon)."]}